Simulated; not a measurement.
{"formula": "La2PdAl7", "space_group": "I4_1md", "property": "orbital make-up of the electronic states", "method": {"name": "r²SCAN, with Löwdin's projections of the states", "program": "our DFT code", "known_error": "In our tests on 61 crystals, our DFT code and VASP agreed within 0.05 eV on a centre and 1 point on a share nine times in ten, but another choice of orbitals often changes a share by 10 to 60% of itself, and typically moves a centre by 0.1 eV, or by 0.3 for an early metal's d and 0.7 for a metal's p."}, "notes": ["Our DFT code projects the states on free atoms' orbitals, made orthogonal by Löwdin's method, and our own script averages over energy, so counts and shares are approximate.", "A shell's centre is the mean energy of the middle 80% of its filled states, over all its element's atoms, and its marks are the means around their 10% and 90% points. Its count includes its share of the bonds, so a formally empty shell has one too.", "Energies are from the Fermi level, and states are counted down to −12 eV, or −17 for La 5d and Al 3p. A shell may have gaps between its marks, so its centre is a mean and needn't be a level. Weight in a distant band can pull a mark far out, and the centre too.", "Densities of states are of both spins, and are converged to about 5%, except beside narrow peaks and in dips. Those at the Fermi level are averaged over about 0.1 eV, so beside a steep edge they take in its tail.", "The rest of the states lies in shells that aren't named, such as most elements' outer s, or in no orbital, as between the atoms. Most metals' empty p shells aren't projected on, so their neighbours' counts and shares take in part of that weight.", "The d shell of La is wide enough to take in part of the neighbours' states, so its weight in the filled states and at the Fermi level can be too high.", "The f shell of La is empty in the free atom, so its count is mixed in from other states, and its weight in the filled states and at the Fermi level depends much on the projection."], "caution": "The crystal's structure or ground state is in some doubt; see the notes after the results.", "structure": {"cell": {"a": 6.162, "c": 21.834}, "sites": [["La", "4a", 0, 0, 0], ["La", "4a", 0, 0, 0.4999], ["Pd", "4a", 0, 0, 0.6815], ["Al", "4a", 0, 0, 0.1874], ["Al", "4a", 0, 0, 0.305], ["Al", "4a", 0, 0, 0.7942], ["Al", "16c", 0.2374, 0.2485, 0.8725]], "relaxed_in": "r²SCAN", "starting_structure": "a guess, made by putting other elements into another crystal's structure, and relaxing or resizing it with learned potentials"}, "values": {"filled_shells": {"La 5d": {"electrons_per_atom": 2.3, "centre_eV": -2.29, "lower_mark_eV": -6.0, "upper_mark_eV": -0.5}, "La 4f": {"electrons_per_atom": 0.1, "centre_eV": -1.77, "lower_mark_eV": -4.7, "upper_mark_eV": -0.3}, "Pd 4d": {"electrons_per_atom": 9.3, "centre_eV": -4.05, "lower_mark_eV": -5.1, "upper_mark_eV": -2.6}, "Al 3p": {"electrons_per_atom": 2.1, "centre_eV": -3.17, "lower_mark_eV": -7.0, "upper_mark_eV": -1.0}}, "states_at_the_fermi_level_per_eV_per_atom": 0.22, "mean_states_per_eV_per_atom_in_ranges_from_the_fermi_level": {"−1.5 to 0 eV": 0.37, "−0.3 to 0 eV": 0.2, "0 to 0.3 eV": 0.3, "0 to 1.5 eV": 0.5}, "shares_at_the_fermi_level_percent": {"Al 3p": 44, "La 5d": 33, "La 4f": 6, "Pd 4d": 4, "the rest": 14}, "states_at_the_fermi_level_per_eV_per_atom_of_its_element": {"La 5d": 0.35, "La 4f": 0.065, "Pd 4d": 0.08, "Al 3p": 0.13}}, "ground_state": {"method": "r²SCAN", "program": "our DFT code", "energy_above_hull_meV_per_atom": 0, "magnetic_order": "none"}, "notes_on_the_results": {"notes": ["Within 1.5 eV of the Fermi level the density of states, per eV and atom and averaged over about 0.1 eV, is highest (0.84) at the upper end of that range. Within 1.5 eV of the Fermi level it is lowest (0.20) at −0.10 eV.", "The remaining notes are on the crystal's structure and ground state.", "Learned potentials relaxed some other structures of this formula and put them higher, and DFT didn't calculate them, so one may still be lower."]}, "run_times": {"this_property": ["Our DFT code, r²SCAN single point with density of states (20 atoms, 6×6×6 k-mesh, 11×11×11 k-mesh for the density of states): 76 s on 16 vCPUs (AMD EPYC)."]}}